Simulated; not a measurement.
{"material": "amorphous Si₇₉Al₂₁ oxynitride with 34% N", "family": "silicate, aluminate and oxynitride glasses", "design": {"Al": 21, "Mg": 0, "Sr": 0, "La": 0, "Y": 0, "Sc": 0, "Ta": 0, "Ti": 0, "nitrogen": 34}, "nominal_atomic_percent": {"Si": 30.16, "Al": 8.02, "O": 40.81, "N": 21.02}, "method": "One small cell of this glass, which a learned potential quenched from the melt. r²SCAN in the DFT code relaxed the atoms without spin, in a cell whose volume the potential had set, and HSE06 was run on the result. A gap lies between a cell's highest filled and lowest empty levels at Γ, so tail and defect states count. The formation energy is from the elements' crystals and O₂ and N₂ molecules, with no correction. The quench is many orders of magnitude faster than any real melt's, and the glass has no hydrogen or pores, so a deposited film may be denser or lighter. This composition may crystallise, unmix or lose nitrogen when it is really melted.", "check_against_measurements": "None of these values has been checked against measurements.", "atoms_in_the_cell": {"Al": 7, "N": 17, "O": 33, "Si": 24}, "shows_crystalline_order": false, "formation_energy_ev_per_atom": -2.207, "r2scan_gap_ev": 4.216, "hse06_gap_ev": 5.15, "relaxation": {"converged": true, "steps": 7, "energy_change_ev": -0.082, "largest_force_left_ev_per_angstrom": 0.024}, "structure_from_the_learned_potential": {"cubic_cell_side_angstrom": 10.08, "positions_angstrom": {"Al": [[3.719, 5.606, 7.17], [8.429, 9.343, 2.609], [5.631, 7.609, 2.043], [7.537, 6.593, 0.647], [2.647, 5.891, 4.22], [0.371, 5.776, 1.756], [8.883, 2.652, 6.638]], "N": [[6.344, 0.869, 0.116], [4.32, 6.717, 1.038], [7.33, 0.753, 2.983], [1.097, 4.312, 0.763], [7.148, 5.822, 4.94], [5.229, 4.662, 6.634], [3.302, 5.048, 8.898], [6.071, 5.751, 9.257], [4.197, 9.845, 5.585], [9.427, 5.428, 3.346], [4.199, 3.9, 1.11], [4.496, 7.301, 7.278], [1.976, 1.804, 1.73], [7.162, 8.45, 1.154], [0.333, 3.589, 5.584], [7.862, 4.192, 7.22], [3.685, 1.333, 9.717]], "O": [[9.984, 2.94, 2.77], [8.643, 9.842, 9.356], [0.02, 9.968, 2.541], [1.649, 6.67, 0.046], [2.186, 5.599, 6.113], [4.819, 8.463, 3.265], [2.943, 9.355, 7.942], [9.582, 6.098, 6.228], [1.381, 1.477, 4.332], [8.245, 1.258, 5.74], [7.362, 6.932, 7.342], [9.179, 6.316, 0.699], [2.795, 7.972, 5.244], [0.767, 4.844, 8.149], [4.802, 1.817, 2.21], [2.813, 8.9, 0.581], [5.787, 3.157, 8.935], [2.6, 9.656, 3.172], [9.635, 1.843, 7.935], [2.326, 4.131, 3.966], [9.601, 1.978, 0.45], [1.966, 6.695, 2.539], [8.355, 7.933, 3.613], [5.403, 4.023, 3.792], [5.792, 1.822, 4.983], [6.226, 8.686, 8.772], [1.112, 0.289, 9.353], [6.823, 6.194, 2.31], [6.786, 3.118, 1.71], [4.341, 6.075, 4.525], [3.263, 2.39, 5.836], [7.976, 3.21, 4.315], [5.166, 1.192, 7.476]], "Si": [[6.308, 4.326, 7.94], [7.994, 5.743, 6.432], [3.648, 9.017, 4.194], [0.616, 2.81, 1.319], [5.328, 3.532, 2.31], [1.952, 2.867, 4.92], [5.962, 7.216, 8.125], [2.66, 9.985, 9.426], [1.686, 5.118, 9.47], [6.517, 1.488, 1.696], [9.75, 0.973, 9.25], [0.686, 5.049, 6.55], [5.56, 5.135, 4.996], [4.59, 1.367, 5.957], [1.402, 0.631, 2.924], [2.735, 7.334, 1.1], [5.259, 1.613, 9.022], [7.142, 9.469, 9.864], [3.616, 8.61, 6.652], [3.489, 2.238, 1.096], [8.006, 6.37, 3.563], [7.344, 1.665, 4.483], [9.429, 3.856, 3.954], [4.469, 5.312, 0.045]]}}, "structure_relaxed_by_dft": {"cubic_cell_side_angstrom": 10.08, "positions_angstrom": {"Al": [[3.719, 5.602, 7.165], [8.433, 9.329, 2.629], [5.623, 7.616, 2.048], [7.535, 6.574, 0.635], [2.665, 5.916, 4.223], [0.368, 5.785, 1.716], [8.901, 2.638, 6.645]], "N": [[6.333, 0.857, 0.125], [4.317, 6.739, 1.019], [7.343, 0.754, 2.985], [1.085, 4.3, 0.757], [7.15, 5.812, 4.941], [5.233, 4.65, 6.636], [3.286, 5.065, 8.896], [6.058, 5.747, 9.245], [4.167, 9.867, 5.587], [9.418, 5.416, 3.302], [4.21, 3.906, 1.092], [4.489, 7.302, 7.272], [1.969, 1.798, 1.722], [7.17, 8.435, 1.147], [0.34, 3.589, 5.582], [7.874, 4.197, 7.224], [3.682, 1.337, 9.72]], "O": [[9.981, 2.903, 2.773], [8.625, 9.851, 9.349], [0.02, 9.97, 2.573], [1.624, 6.653, 0.09], [2.181, 5.603, 6.112], [4.837, 8.488, 3.28], [2.946, 9.343, 7.952], [9.581, 6.1, 6.209], [1.42, 1.488, 4.334], [8.267, 1.244, 5.739], [7.357, 6.926, 7.351], [9.174, 6.331, 0.677], [2.803, 7.97, 5.232], [0.752, 4.855, 8.147], [4.789, 1.831, 2.214], [2.812, 8.896, 0.578], [5.823, 3.135, 8.933], [2.59, 9.651, 3.167], [9.655, 1.852, 7.948], [2.339, 4.148, 3.967], [9.592, 1.966, 0.449], [1.989, 6.711, 2.553], [8.354, 7.922, 3.623], [5.403, 4.022, 3.793], [5.807, 1.817, 4.998], [6.219, 8.683, 8.766], [1.103, 0.277, 9.375], [6.817, 6.186, 2.302], [6.784, 3.106, 1.721], [4.353, 6.084, 4.538], [3.28, 2.424, 5.832], [7.979, 3.211, 4.305], [5.174, 1.191, 7.479]], "Si": [[6.321, 4.316, 7.936], [8.0, 5.745, 6.438], [3.643, 9.027, 4.197], [0.604, 2.8, 1.315], [5.328, 3.533, 2.314], [1.962, 2.888, 4.921], [5.95, 7.224, 8.111], [2.646, 9.979, 9.426], [1.676, 5.114, 9.473], [6.51, 1.476, 1.709], [9.737, 0.97, 9.249], [0.684, 5.054, 6.55], [5.564, 5.132, 5.003], [4.587, 1.38, 5.962], [1.399, 0.638, 2.934], [2.727, 7.34, 1.106], [5.255, 1.614, 9.026], [7.137, 9.454, 9.863], [3.619, 8.619, 6.651], [3.484, 2.238, 1.095], [8.003, 6.361, 3.558], [7.359, 1.666, 4.492], [9.423, 3.852, 3.928], [4.458, 5.325, 0.037]]}}, "run_times": ["a learned potential's quench at 7 K/ps in LAMMPS, 4 melts to a run, 4 runs (398 to 401 atoms): 4,924 to 5,042 s each on 4 vCPUs (AMD EPYC).", "a learned potential's quench of 6 small cells in LAMMPS (81 atoms): 218 s on 4 vCPUs (AMD EPYC).", "r²SCAN relaxation, 6 runs (76 to 81 atoms): 21 to 52 s each on 16 vCPUs (AMD EPYC, Intel Xeon).", "r²SCAN single point, 6 runs (76 to 81 atoms): 7 to 10 s each on 16 vCPUs (AMD EPYC, Intel Xeon).", "HSE06 single point, 6 runs (76 to 81 atoms): 13 to 21 s each on 16 vCPUs (AMD EPYC)."]}